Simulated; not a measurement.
{"subject": "Diffusion of the Al vacancy along the coincidence interface of NiAl(110) with bcc Ta(110)", "series": ["Vacancies, alone or with a guest, diffusing along the coincidence interface of NiAl(110) with bcc Ta(110), in which the moving element changes", "Diffusion of the Al vacancy along interfaces of NiAl (CsCl type), in which the liner or cap changes"], "method": "Plane-wave PAW r²SCAN, at a cutoff of 480 eV, with no spin–orbit coupling, zero-point energy, tunnelling or entropy. The periodic cell has 132 sites and one defect, 8.6 Å from its images. Its size is fixed, as are the atoms at its second interface, 16.5 Å away through the NiAl and 9.3 Å on the other side. The perfect crystal's cell has 128 sites, and meshes that are about as dense. A learned potential proposed the defect's forms and the hops between them, some of several atoms at once, from 4.5 Å into the NiAl, where heights are negative, to 1.0 Å beyond the interface. An optimiser of ours then relaxed on r²SCAN's forces the forms that might be lowest, and the forms and saddles of the lowest routes, aiming at 0.03 eV/Å, on 6 k-points and with a Gaussian smearing of 0.25 eV. Those runs had no spin. Hops in which atoms pass from site to site in a ring round the cell, or that take an antisite about half its width from the rest of the defect, were left out. Each relaxed hop was traced from end to end, in steps that move no atom by more than about 1 Å, so a short one may have no points but its ends and its top. No frequencies were calculated. Each energy is a single point on 34 k-points, with a search for lower electronic states, extrapolated from a smearing of 0.15 eV. There the program solves a few k-points and interpolates to the rest, and the search's trials take a coarser mesh. The other methods are such single points on r²SCAN's deciding structures, on 34 k-points, scaled to their own volume of NiAl: PBEsol (360 eV, lengths × 0.9993) and RPBE (360 eV, lengths × 1.0186). Lengths, charges and moments are r²SCAN's. A route is a chain of hops that carries the defect on without end, at least partly along the named direction, and its migration barrier is its highest point over that defect's lowest form. Either element could hop into the vacancy, making antisites near it (up to three in the search's starts), so the defect is any such group that lacks one Al atom, and it travels whole. Routes that need a second vacancy are left out. The clean interface has the crystal's composition, and a strongly bound defect may mean that a real one doesn't. Each migration barrier counts from the lowest state in its own cell, so where the interface binds the mover it can have a higher one than the crystal and still carry more.", "known_errors": "In random cases without a gap, a second search, twice as hard and on another potential, changed the easiest direction's value by 0.03 eV on average (2% of the mean value), and by over 0.1 eV in 4 of 32, and the other direction's by 0.02 eV on average (1% of the mean value), and by over 0.1 eV in 3 of 32. In tests, mostly of metals' grain boundaries, a new search in a cell of about twice the area changed the easiest direction's value by 0.15 eV on average (8% of the mean value), and by over 0.1 eV in 7 of 12, and the other direction's by 0.13 eV on average (6% of the mean value), and by over 0.1 eV in 3 of 11. One ordered boundary or interface at 0 K isn't a real one, which is more disordered and has many routes. ", "lab_check": "This sort missed its lab check, of activation energies along wires' interfaces. Differences between liners or caps were off by 0.39 eV, or 128% of their measured size. Real liners and caps are often amorphous, and ours are crystals.", "clean_interface": {"method": "r²SCAN", "surface_cells_of_wire_and_partner": [2, 3], "angle_between_their_shortest_lattice_vectors_deg": 0.0, "wire_strain_percent": 0, "partner_principal_strains_percent": [0.1, 0.1], "wire_thickness_A": 16.5, "partner_thickness_A": 9.3, "wire_atoms_in_a_full_layer": 12, "wire_atoms_added_at_the_interface": 12, "wires_outer_layers": [{"atoms": 12, "spacing_from_the_partners_first_layer_A": 2.31}], "pairs_across_the_interface": {"Al-Ta": {"shortest_A": 2.77, "within_3.49_A": {"pairs_per_nm2": 25.9, "mean_A": 2.9}}, "Ni-Ta": {"shortest_A": 2.67, "within_3.53_A": {"pairs_per_nm2": 25.9, "mean_A": 2.96}}}, "work_of_separation_J_m2": 3.84, "parted_face": "The faces keep the interface's own arrangement or number of atoms, so they aren't both perfect.", "work_of_adhesion_against_a_perfect_face_J_m2": 3.85, "work_of_parting_one_layer_within_the_wire_J_m2": 3.53, "found_by": "learned potentials' searches over translations and the number of the wire's formula units, with the lowest forms relaxed in r²SCAN. The orientation and termination were chosen, and the interface was kept sharp."}, "in_the_perfect_crystal": [{"defect": "the Al vacancy", "searched": {"PET-MAD": {"starts": 131, "forms": 92, "paths": 48}, "r²SCAN": {"forms": 8, "paths": 1}}, "forms": [{"form": "A", "antisites": ["Ni on Al, 2.5 Å from the empty site"], "element_of_the_empty_site": "Ni", "emptiest_Ni_site_before_it_was_emptied": {"neighbours_A": {"Al": [2.48, 2.48, 2.48, 2.48, 2.48, 2.48, 2.48, 2.48], "Ni": [2.86, 2.86, 2.86, 2.86, 2.86, 2.86]}, "next_atom_beyond_those_A": 4.05, "Voronoi_volume_A3": 11.7}, "nearest_atom_to_that_site_now_A": 2.33, "over_the_lowest_form_eV": {"r²SCAN": 0.0}}, {"form": "B", "antisites": ["Ni on Al, 4.7 Å from the empty site"], "element_of_the_empty_site": "Ni", "emptiest_Ni_site_before_it_was_emptied": {"neighbours_A": {"Al": [2.48, 2.48, 2.48, 2.48, 2.48, 2.48, 2.48, 2.48], "Ni": [2.86, 2.86, 2.86, 2.86, 2.86, 2.86]}, "next_atom_beyond_those_A": 4.05, "Voronoi_volume_A3": 11.7}, "nearest_atom_to_that_site_now_A": 2.42, "over_the_lowest_form_eV": {"r²SCAN": 0.09}}, {"form": "C", "emptiest_Al_site_before_it_was_emptied": {"neighbours_A": {"Ni": [2.48, 2.48, 2.48, 2.48, 2.48, 2.48, 2.48, 2.48], "Al": [2.86, 2.86, 2.86, 2.86, 2.86, 2.86]}, "next_atom_beyond_those_A": 4.05, "Voronoi_volume_A3": 11.7}, "nearest_atom_to_that_site_now_A": 2.45, "over_the_lowest_form_eV": {"r²SCAN": 0.48}}, {"form": "D", "antisites": ["Al on Ni, 5.0 Å from the empty site", "Ni on Al, 2.5 Å from the empty site", "Ni on Al, 4.7 Å from the empty site"], "element_of_the_empty_site": "Ni", "emptiest_Ni_site_before_it_was_emptied": {"neighbours_A": {"Al": [2.48, 2.48, 2.48, 2.48, 2.48, 2.48, 2.48, 2.48], "Ni": [2.86, 2.86, 2.86, 2.86, 2.86, 2.86]}, "next_atom_beyond_those_A": 4.05, "Voronoi_volume_A3": 11.7}, "nearest_atom_to_that_site_now_A": 2.07, "over_the_lowest_form_eV": {"r²SCAN": 1.71}}, {"form": "E", "antisites": ["Al on Ni, 4.0 Å from the empty site", "Ni on Al, 2.5 Å from the empty site", "Ni on Al, 4.7 Å from the empty site"], "element_of_the_empty_site": "Ni", "emptiest_Ni_site_before_it_was_emptied": {"neighbours_A": {"Al": [2.48, 2.48, 2.48, 2.48, 2.48, 2.48, 2.48, 2.48], "Ni": [2.86, 2.86, 2.86, 2.86, 2.86, 2.86]}, "next_atom_beyond_those_A": 4.05, "Voronoi_volume_A3": 11.7}, "nearest_atom_to_that_site_now_A": 2.27, "over_the_lowest_form_eV": {"r²SCAN": 1.79}}, {"form": "F", "antisites": ["Al on Ni, 4.0 Å from the empty site", "Ni on Al, 2.5 Å from the empty site", "Ni on Al, 4.7 Å from the empty site"], "element_of_the_empty_site": "Ni", "emptiest_Ni_site_before_it_was_emptied": {"neighbours_A": {"Al": [2.48, 2.48, 2.48, 2.48, 2.48, 2.48, 2.48, 2.48], "Ni": [2.86, 2.86, 2.86, 2.86, 2.86, 2.86]}, "next_atom_beyond_those_A": 4.05, "Voronoi_volume_A3": 11.7}, "nearest_atom_to_that_site_now_A": 2.23, "over_the_lowest_form_eV": {"r²SCAN": 1.84}}, {"form": "G", "antisites": ["Al on Ni, 5.0 Å from the empty site", "Ni on Al, 4.7 Å from the empty site", "Ni on Al, 4.7 Å from the empty site"], "element_of_the_empty_site": "Ni", "emptiest_Ni_site_before_it_was_emptied": {"neighbours_A": {"Al": [2.48, 2.48, 2.48, 2.48, 2.48, 2.48, 2.48, 2.48], "Ni": [2.86, 2.86, 2.86, 2.86, 2.86, 2.86]}, "next_atom_beyond_those_A": 4.05, "Voronoi_volume_A3": 11.7}, "nearest_atom_to_that_site_now_A": 2.18, "over_the_lowest_form_eV": {"r²SCAN": 1.9}}, {"form": "H", "antisites": ["Al on Ni, 4.0 Å from the empty site", "Ni on Al, 4.7 Å from the empty site", "Ni on Al, 4.7 Å from the empty site"], "element_of_the_empty_site": "Ni", "emptiest_Ni_site_before_it_was_emptied": {"neighbours_A": {"Al": [2.48, 2.48, 2.48, 2.48, 2.48, 2.48, 2.48, 2.48], "Ni": [2.86, 2.86, 2.86, 2.86, 2.86, 2.86]}, "next_atom_beyond_those_A": 4.05, "Voronoi_volume_A3": 11.7}, "nearest_atom_to_that_site_now_A": 2.38, "over_the_lowest_form_eV": {"r²SCAN": 1.95}}], "main_hops": [{"hop": 1, "between_forms": ["C", "C"], "atoms_that_move_A": [["Al", 2.81]], "Al_at_the_top": {"neighbours_A": {"Ni": [2.29, 2.29, 2.29, 2.29]}, "next_atom_beyond_those_A": 3.16, "Voronoi_volume_A3": 15.6, "Bader_charge_e": 1.86}, "top_over_its_two_ends_eV": {"r²SCAN": [1.51, 1.51]}, "top_over_the_lowest_form_eV": {"r²SCAN": 1.99}}], "lowest_route_in_any_direction": {"hops_in_a_repeat": 1, "repeat_A": 2.86, "highest_hop": 1, "migration_barrier_eV": {"r²SCAN": 1.99, "PBEsol": 1.91, "RPBE": 1.65}}}], "at_the_interface": [{"defect": "the Al vacancy", "searched": {"PET-MAD": {"starts": 789, "forms": 254, "paths": 426}, "r²SCAN": {"forms": 15, "paths": 7, "further_tops_looked_at": 6}}, "forms": [{"form": "A", "antisites": ["Ni on Al, 2.5 Å from the empty site"], "element_of_the_empty_site": "Ni", "emptiest_Ni_site_before_it_was_emptied": {"height_A": -3.19, "neighbours_A": {"Al": [2.45, 2.46, 2.47, 2.48, 2.48, 2.49, 2.49, 2.5], "Ni": [2.84, 2.86, 2.86, 2.88, 2.89, 2.89]}, "next_atom_beyond_those_A": 4.0, "Voronoi_volume_A3": 11.7}, "nearest_atom_to_that_site_now_A": 2.25, "over_the_lowest_form_eV": {"r²SCAN": 0.0}}, {"form": "B", "antisites": ["Ni on Al, 2.5 Å from the empty site"], "element_of_the_empty_site": "Ni", "emptiest_Ni_site_before_it_was_emptied": {"height_A": -3.19, "neighbours_A": {"Al": [2.45, 2.46, 2.47, 2.48, 2.49, 2.49, 2.49, 2.51], "Ni": [2.84, 2.86, 2.86, 2.88, 2.88, 2.89]}, "next_atom_beyond_those_A": 4.0, "Voronoi_volume_A3": 11.7}, "nearest_atom_to_that_site_now_A": 2.25, "over_the_lowest_form_eV": {"r²SCAN": 0.02}}, {"form": "C", "antisites": ["Ni on Al, 4.7 Å from the empty site"], "element_of_the_empty_site": "Ni", "emptiest_Ni_site_before_it_was_emptied": {"height_A": -3.19, "neighbours_A": {"Al": [2.45, 2.46, 2.47, 2.48, 2.48, 2.49, 2.49, 2.5], "Ni": [2.84, 2.86, 2.86, 2.88, 2.89, 2.89]}, "next_atom_beyond_those_A": 4.0, "Voronoi_volume_A3": 11.7}, "nearest_atom_to_that_site_now_A": 2.37, "over_the_lowest_form_eV": {"r²SCAN": 0.04}}, {"form": "D", "antisites": ["Ni on Al, 4.8 Å from the empty site"], "element_of_the_empty_site": "Ni", "emptiest_Ni_site_before_it_was_emptied": {"height_A": -3.19, "neighbours_A": {"Al": [2.45, 2.46, 2.47, 2.48, 2.48, 2.49, 2.49, 2.5], "Ni": [2.84, 2.86, 2.86, 2.88, 2.89, 2.89]}, "next_atom_beyond_those_A": 4.0, "Voronoi_volume_A3": 11.7}, "nearest_atom_to_that_site_now_A": 2.37, "over_the_lowest_form_eV": {"r²SCAN": 0.05}}, {"form": "E", "antisites": ["Ni on Al, 2.5 Å from the empty site"], "element_of_the_empty_site": "Ni", "emptiest_Ni_site_before_it_was_emptied": {"height_A": -1.15, "neighbours_A": {"Al": [2.43, 2.43, 2.47, 2.48, 2.5, 2.5], "Ta": [2.67, 2.67], "Ni": [2.86, 2.86, 2.89, 2.89]}, "next_atom_beyond_those_A": 3.51, "Voronoi_volume_A3": 12.7}, "nearest_atom_to_that_site_now_A": 2.19, "over_the_lowest_form_eV": {"r²SCAN": 0.21}}, {"form": "F", "antisites": ["Ni on Al, 2.4 Å from the empty site"], "element_of_the_empty_site": "Ni", "emptiest_Ni_site_before_it_was_emptied": {"height_A": -1.15, "neighbours_A": {"Al": [2.43, 2.43, 2.47, 2.48, 2.5, 2.5], "Ta": [2.67, 2.67], "Ni": [2.86, 2.86, 2.89, 2.89]}, "next_atom_beyond_those_A": 3.51, "Voronoi_volume_A3": 12.7}, "nearest_atom_to_that_site_now_A": 2.28, "over_the_lowest_form_eV": {"r²SCAN": 0.21}}, {"form": "G", "emptiest_Al_site_before_it_was_emptied": {"height_A": -1.18, "neighbours_A": {"Ni": [2.43, 2.46, 2.48, 2.49, 2.49, 2.53], "Ta": [2.77, 2.89, 3.03], "Al": [2.84, 2.86, 2.86, 2.86]}, "next_atom_beyond_those_A": 3.98, "Voronoi_volume_A3": 13.0}, "nearest_atom_to_that_site_now_A": 2.24, "over_the_lowest_form_eV": {"r²SCAN": 0.77}}, {"form": "H", "emptiest_Al_site_before_it_was_emptied": {"height_A": -1.18, "neighbours_A": {"Ni": [2.43, 2.45, 2.47, 2.49, 2.49, 2.53], "Ta": [2.77, 2.88, 3.04], "Al": [2.83, 2.86, 2.86, 2.87]}, "next_atom_beyond_those_A": 3.98, "Voronoi_volume_A3": 12.9}, "nearest_atom_to_that_site_now_A": 2.23, "over_the_lowest_form_eV": {"r²SCAN": 0.77}}, {"form": "I", "emptiest_Al_site_before_it_was_emptied": {"height_A": -3.17, "neighbours_A": {"Ni": [2.45, 2.46, 2.47, 2.47, 2.49, 2.49, 2.5, 2.5], "Al": [2.86, 2.86, 2.86, 2.87, 2.88, 2.88]}, "next_atom_beyond_those_A": 4.02, "Voronoi_volume_A3": 11.7}, "nearest_atom_to_that_site_now_A": 2.44, "over_the_lowest_form_eV": {"r²SCAN": 0.78}}, {"form": "J", "emptiest_Al_site_before_it_was_emptied": {"height_A": -3.19, "neighbours_A": {"Ni": [2.48, 2.48, 2.49, 2.49, 2.5, 2.5, 2.5, 2.51], "Al": [2.83, 2.84, 2.86, 2.86, 2.86, 2.87]}, "next_atom_beyond_those_A": 4.0, "Voronoi_volume_A3": 11.9}, "nearest_atom_to_that_site_now_A": 2.42, "over_the_lowest_form_eV": {"r²SCAN": 0.8}}], "main_hops": [{"hop": 1, "between_forms": ["F", "H"], "atoms_that_move_A": [["Ni", 2.08]], "Ni_at_the_top": {"height_A": -0.97, "neighbours_A": {"Al": [2.38, 2.47, 2.81, 2.86, 2.98], "Ta": [2.5, 2.83, 3.0], "Ni": [2.59, 2.65]}, "next_atom_beyond_those_A": 3.31, "Voronoi_volume_A3": 15.4, "Bader_charge_e": -0.95}, "top_over_its_two_ends_eV": {"r²SCAN": [0.64, 0.08]}, "top_over_the_lowest_form_eV": {"r²SCAN": 0.86}}, {"hop": 2, "between_forms": ["F", "H"], "atoms_that_move_A": [["Al", 2.8], ["Ni", 2.26]], "Al_at_the_top": {"height_A": -1.18, "neighbours_A": {"Ni": [2.29, 2.31, 2.36, 2.45, 2.68], "Ta": [2.66], "Al": [2.84]}, "next_atom_beyond_those_A": 3.12, "Voronoi_volume_A3": 14.8, "Bader_charge_e": 1.62}, "top_over_its_two_ends_eV": {"r²SCAN": [1.65, 1.09]}, "top_over_the_lowest_form_eV": {"r²SCAN": 1.86}}, {"hop": 3, "between_forms": ["I", "G"], "atoms_that_move_A": [["Al", 2.82]], "Al_at_the_top": {"height_A": -1.95, "neighbours_A": {"Ni": [2.3, 2.34, 2.35, 2.37]}, "next_atom_beyond_those_A": 2.88, "Voronoi_volume_A3": 16.2, "Bader_charge_e": 1.77}, "top_over_its_two_ends_eV": {"r²SCAN": [1.14, 1.14]}, "top_over_the_lowest_form_eV": {"r²SCAN": 1.91}}, {"hop": 4, "between_forms": ["I", "H"], "atoms_that_move_A": [["Al", 2.83]], "Al_at_the_top": {"height_A": -1.95, "neighbours_A": {"Ni": [2.3, 2.33, 2.35, 2.37]}, "next_atom_beyond_those_A": 2.87, "Voronoi_volume_A3": 16.1, "Bader_charge_e": 1.76}, "top_over_its_two_ends_eV": {"r²SCAN": [1.16, 1.16]}, "top_over_the_lowest_form_eV": {"r²SCAN": 1.93}}, {"hop": 5, "between_forms": ["G", "J"], "atoms_that_move_A": [["Al", 2.74]], "Al_at_the_top": {"height_A": -2.14, "neighbours_A": {"Ni": [2.29, 2.3, 2.3, 2.32]}, "next_atom_beyond_those_A": 3.0, "Voronoi_volume_A3": 16.2, "Bader_charge_e": 1.82}, "top_over_its_two_ends_eV": {"r²SCAN": [1.36, 1.33]}, "top_over_the_lowest_form_eV": {"r²SCAN": 2.13}}, {"hop": 6, "between_forms": ["J", "H"], "atoms_that_move_A": [["Al", 2.72]], "Al_at_the_top": {"height_A": -2.15, "neighbours_A": {"Ni": [2.29, 2.3, 2.3, 2.32]}, "next_atom_beyond_those_A": 3.0, "Voronoi_volume_A3": 16.2, "Bader_charge_e": 1.82}, "top_over_its_two_ends_eV": {"r²SCAN": [1.34, 1.37]}, "top_over_the_lowest_form_eV": {"r²SCAN": 2.14}}], "lowest_route_along_[001]": {"hops_in_a_repeat": 2, "repeat_A": {"[001]": 2.86, "[1-10]": 0.0}, "highest_hop": 2, "migration_barrier_eV": {"r²SCAN": 1.86, "PBEsol": 1.7, "RPBE": 1.57}}, "lowest_route_along_[1-10]": {"hops_in_a_repeat": 4, "repeat_A": {"[001]": 0.0, "[1-10]": 8.1}, "highest_hop": 6, "migration_barrier_eV": {"r²SCAN": 2.14, "PBEsol": 2.04, "RPBE": 1.81}}}], "result": {"in the perfect crystal": {"migration_barrier_eV": {"r²SCAN": 1.99, "PBEsol": 1.91, "RPBE": 1.65}}, "along [001]": {"migration_barrier_eV": {"r²SCAN": 1.86, "PBEsol": 1.7, "RPBE": 1.57}}, "along [1-10]": {"migration_barrier_eV": {"r²SCAN": 2.14, "PBEsol": 2.04, "RPBE": 1.81}}, "segregation_energy_eV_negative_if_bound": {"r²SCAN": -0.28, "PBEsol": -0.26, "RPBE": -0.2}, "easiest_top_over_the_lowest_state_in_the_perfect_crystal_eV": {"r²SCAN": 1.58, "PBEsol": 1.44, "RPBE": 1.37}, "easiest_direction_less_the_perfect_crystal_eV": {"r²SCAN": -0.13, "PBEsol": -0.2, "RPBE": -0.07}, "agreement": "The methods agree on the sign. In r²SCAN, PBEsol and RPBE the migration barrier is lower along the interface. They span 0.13 eV, or 65% of the largest.", "with_the_segregation_energy_counted": {"about": "That difference plus the segregation energy is the change in the activation energy of the flux that this defect carries, while it's dilute and in equilibrium with the perfect crystal. A strongly bound one soon fills its sites, and then gains less. Another defect may carry more.", "easiest_direction_less_the_perfect_crystal_eV": {"r²SCAN": -0.41, "PBEsol": -0.47, "RPBE": -0.28}, "agreement": "The methods agree on the sign. In r²SCAN, PBEsol and RPBE that flux has a lower activation energy along the interface. They span 0.19 eV, or 40% of the largest."}, "log10_rates": {"about": "The common logarithm of (kT/h) exp(−E/kT), per second, with that migration barrier as E. The prefactor is assumed, and entropies and correlation are left out, so it may be off by a few powers of ten. It's for a defect that is already there.", "at_100_C": {"easiest direction": {"r²SCAN": -12.2, "PBEsol": -10.1, "RPBE": -8.3, "spread": 3.9}, "perfect crystal": {"r²SCAN": -14.0, "PBEsol": -12.9, "RPBE": -9.4, "spread": 4.6}}, "at_400_C": {"easiest direction": {"r²SCAN": -0.8, "PBEsol": 0.4, "RPBE": 1.4, "spread": 2.2}, "perfect crystal": {"r²SCAN": -1.8, "PBEsol": -1.2, "RPBE": 0.8, "spread": 2.6}}}}, "structures": {"of": "the Al vacancy, at the interface, relaxed in r²SCAN", "cell_A": [[8.5906, 0.0, 0.0], [2.8635, 8.0993, 0.0], [1.9081, 0.719, 25.8135]], "interface_at_z_A": 12.91, "symbols": "Ni Ni Ta Ta Ta Ni Ni Ta Ta Ta Ni Ni Ta Ta Ta Al Al Al Al Al Al Ni Ni Ni Ni Ni Ni Ni Ni Ni Ni Ni Ni Ta Ta Ta Ta Ta Ta Ta Ta Ta Ni Ni Ni Ni Ni Ni Ni Ni Ni Ni Ni Ni Ni Ni Ta Ta Ta Ta Ta Ta Ta Ta Ta Ni Ni Ni Ni Ni Ni Ni Ni Ni Ni Ni Ni Ni Ni Ta Ta Ta Ta Ta Ta Ta Ta Ta Ni Ni Al Al Al Al Al Al Al Al Al Al Al Al Al Al Al Al Al Al Al Al Al Al Al Al Al Al Al Al Al Al Al Al Al Al Al Al Al Al Al Al Al", "lowest_form_A": [[4.52, 8.46, 23.33], [4.52, 4.42, 23.36], [1.8, 7.04, 21.04], [4.36, 1.77, 21.04], [3.09, 4.4, 21.1], [7.39, 8.46, 23.33], [7.38, 4.42, 23.36], [4.67, 7.04, 21.04], [7.23, 1.77, 21.04], [5.95, 4.4, 21.1], [10.25, 8.46, 23.33], [10.25, 4.42, 23.36], [7.53, 7.04, 21.04], [10.09, 1.77, 21.04], [8.82, 4.4, 21.1], [3.05, 2.42, 23.39], [3.13, 6.41, 23.39], [5.91, 2.42, 23.39], [5.99, 6.41, 23.39], [8.78, 2.42, 23.39], [8.85, 6.41, 23.39], [4.51, 2.37, 25.41], [4.53, 6.46, 25.41], [2.61, 3.69, 1.63], [2.61, 7.74, 1.62], [2.6, 5.71, 3.65], [2.6, 1.65, 3.66], [2.59, 7.73, 5.69], [2.6, 3.68, 5.69], [2.62, 1.64, 7.72], [2.56, 5.71, 7.76], [2.58, 3.69, 9.72], [2.67, 7.73, 9.71], [2.45, 3.12, 14.07], [1.18, 5.75, 14.0], [2.82, 8.43, 14.08], [4.07, 1.7, 16.36], [3.13, 4.43, 16.4], [2.09, 7.1, 16.4], [3.08, 8.47, 18.73], [2.19, 3.07, 18.69], [4.02, 5.75, 18.7], [2.58, 5.73, 11.76], [2.62, 1.66, 11.76], [7.37, 2.36, 25.41], [7.39, 6.46, 25.41], [5.47, 3.69, 1.63], [5.47, 7.74, 1.62], [5.46, 5.71, 3.66], [5.46, 1.66, 3.66], [5.47, 7.74, 5.69], [5.46, 3.67, 5.69], [5.47, 1.68, 7.7], [5.48, 5.71, 7.72], [5.47, 3.62, 9.71], [5.45, 7.75, 9.74], [5.3, 3.15, 14.11], [4.03, 5.78, 14.0], [5.7, 8.4, 14.02], [6.94, 1.72, 16.36], [5.99, 4.44, 16.42], [4.96, 7.11, 16.4], [5.94, 8.46, 18.73], [5.05, 3.07, 18.69], [6.88, 5.75, 18.7], [5.52, 5.79, 11.77], [5.38, 1.74, 11.85], [10.23, 2.36, 25.41], [10.25, 6.46, 25.41], [8.33, 3.69, 1.63], [8.33, 7.74, 1.62], [8.33, 5.72, 3.65], [8.33, 1.66, 3.67], [8.33, 7.74, 5.71], [8.33, 3.69, 5.7], [8.28, 1.64, 7.76], [8.34, 5.67, 7.7], [8.29, 3.66, 9.72], [1.18, 7.73, 11.86], [8.17, 3.16, 14.06], [6.9, 5.78, 14.01], [8.58, 8.4, 14.03], [9.8, 1.71, 16.36], [8.86, 4.43, 16.4], [7.83, 7.1, 16.41], [8.81, 8.47, 18.73], [7.91, 3.08, 18.69], [9.75, 5.75, 18.69], [8.3, 5.61, 11.8], [8.34, 1.68, 11.79], [3.08, 4.41, 25.41], [3.09, 8.46, 25.39], [1.18, 5.71, 1.63], [1.17, 1.66, 1.63], [1.17, 7.74, 3.66], [1.17, 3.69, 3.66], [1.16, 1.65, 5.7], [1.17, 5.71, 5.68], [1.16, 3.66, 7.72], [1.14, 7.73, 7.75], [1.1, 5.83, 9.8], [1.16, 1.67, 9.75], [1.14, 3.7, 11.71], [5.95, 4.41, 25.41], [5.95, 8.46, 25.39], [4.04, 5.71, 1.63], [4.03, 1.66, 1.63], [4.03, 7.73, 3.66], [4.03, 3.68, 3.66], [4.03, 1.66, 5.68], [4.03, 5.71, 5.7], [4.02, 3.69, 7.71], [4.03, 7.73, 7.7], [4.05, 5.69, 9.74], [4.04, 1.64, 9.74], [4.0, 3.77, 11.73], [4.03, 7.71, 11.73], [8.81, 4.41, 25.41], [8.81, 8.46, 25.39], [6.9, 5.71, 1.63], [6.9, 1.66, 1.63], [6.9, 7.73, 3.66], [6.9, 3.69, 3.66], [6.9, 1.66, 5.69], [6.89, 5.71, 5.68], [6.89, 3.67, 7.71], [6.93, 7.72, 7.76], [6.91, 5.71, 9.72], [6.82, 1.49, 9.86], [6.82, 3.71, 11.73], [7.13, 7.71, 11.62]], "top_of_the_easiest_route_A": [[4.52, 8.46, 23.33], [4.52, 4.42, 23.36], [1.8, 7.04, 21.04], [4.36, 1.77, 21.04], [3.09, 4.4, 21.1], [7.39, 8.46, 23.33], [7.38, 4.42, 23.36], [4.67, 7.04, 21.04], [7.23, 1.77, 21.04], [5.95, 4.4, 21.1], [10.25, 8.46, 23.33], [10.25, 4.42, 23.36], [7.53, 7.04, 21.04], [10.09, 1.77, 21.04], [8.82, 4.4, 21.1], [3.05, 2.42, 23.39], [3.13, 6.41, 23.39], [5.91, 2.42, 23.39], [5.99, 6.41, 23.39], [8.78, 2.42, 23.39], [8.85, 6.41, 23.39], [4.53, 2.38, 25.41], [4.55, 6.47, 25.41], [2.66, 3.72, 1.62], [2.66, 7.77, 1.62], [2.68, 5.76, 3.65], [2.67, 1.72, 3.65], [2.7, 7.79, 5.69], [2.69, 3.75, 5.64], [2.72, 1.72, 7.68], [2.7, 5.78, 7.71], [2.74, 3.73, 9.46], [2.71, 7.87, 9.71], [1.9, 2.99, 14.15], [1.13, 5.85, 14.04], [2.87, 8.46, 14.11], [3.94, 1.72, 16.37], [2.99, 4.41, 16.38], [2.02, 7.1, 16.42], [3.03, 8.45, 18.76], [2.12, 3.08, 18.69], [3.96, 5.73, 18.69], [2.75, 6.23, 11.84], [2.97, 1.72, 11.87], [7.4, 2.38, 25.41], [7.41, 6.47, 25.41], [5.52, 3.72, 1.61], [5.52, 7.77, 1.62], [5.54, 5.77, 3.66], [5.55, 1.7, 3.64], [5.56, 7.81, 5.7], [5.59, 3.74, 5.66], [5.59, 1.74, 7.7], [5.58, 5.79, 7.78], [5.51, 3.77, 9.67], [5.65, 7.81, 9.77], [4.79, 3.11, 13.91], [3.97, 5.81, 14.03], [5.75, 8.4, 14.08], [6.8, 1.71, 16.43], [5.84, 4.4, 16.34], [4.89, 7.1, 16.41], [5.9, 8.45, 18.74], [4.98, 3.08, 18.68], [6.82, 5.73, 18.69], [5.42, 5.9, 11.82], [5.53, 1.72, 11.77], [10.26, 2.38, 25.4], [10.28, 6.47, 25.41], [8.38, 3.73, 1.61], [8.38, 7.77, 1.62], [8.4, 5.77, 3.65], [8.4, 1.7, 3.64], [8.42, 7.8, 5.68], [8.4, 3.74, 5.66], [8.44, 1.73, 7.76], [8.45, 5.8, 7.78], [8.52, 3.76, 9.72], [8.48, 7.9, 9.71], [7.68, 3.03, 14.1], [6.86, 5.74, 14.03], [8.56, 8.51, 14.16], [9.66, 1.7, 16.42], [8.73, 4.42, 16.38], [7.74, 7.1, 16.43], [8.75, 8.46, 18.75], [7.84, 3.08, 18.7], [9.68, 5.74, 18.7], [0.14, 5.04, 11.92], [8.9, 2.27, 11.94], [3.11, 4.43, 25.41], [3.11, 8.48, 25.39], [1.23, 5.75, 1.62], [1.22, 1.7, 1.62], [1.25, 7.78, 3.65], [1.24, 3.74, 3.64], [1.25, 1.72, 5.68], [1.25, 5.77, 5.68], [1.25, 3.76, 7.64], [1.29, 7.82, 7.71], [1.3, 5.81, 9.83], [1.37, 1.77, 9.76], [1.33, 8.01, 11.77], [5.97, 4.43, 25.4], [5.98, 8.48, 25.39], [4.09, 5.75, 1.62], [4.08, 1.7, 1.62], [4.11, 7.78, 3.66], [4.12, 3.74, 3.64], [4.13, 1.72, 5.66], [4.14, 5.78, 5.69], [4.18, 3.77, 7.61], [4.16, 7.8, 7.73], [4.1, 5.78, 9.8], [4.16, 1.77, 9.74], [2.35, 3.98, 11.73], [4.22, 8.04, 11.73], [8.84, 4.42, 25.4], [8.84, 8.48, 25.39], [6.95, 5.75, 1.62], [6.95, 1.69, 1.62], [6.97, 7.79, 3.65], [6.97, 3.74, 3.63], [7.0, 1.72, 5.68], [6.99, 5.78, 5.71], [7.02, 3.77, 7.73], [7.02, 7.81, 7.72], [7.05, 5.76, 9.82], [7.05, 1.82, 9.8], [6.71, 3.82, 11.71], [7.2, 7.6, 11.8]]}, "run_times": ["search for forms and paths on the learned potential PET-MAD (131 atoms): 3,614 s on 16 vCPUs (Intel Xeon).", "r²SCAN relaxations of forms, paths and saddles in the DFT code, 27 runs (127 to 131 atoms): 129 to 10,231 s each on 8 vCPUs (AMD EPYC, Intel Xeon).", "search for forms and paths on the learned potential PET-MAD, 9 runs (127 to 131 atoms): 5 to 911 s each on 8 vCPUs (AMD EPYC, Intel Xeon).", "r²SCAN single point, with a search for lower electronic states, in the DFT code, 2 runs (131 atoms): 48 to 55 s each on one H100.", "r²SCAN single point, with a search for lower electronic states, in the DFT code, 14 runs (131 atoms): 675 to 2,537 s each on 16 vCPUs (AMD EPYC, AMD EPYC 9755, Intel Xeon, Intel Xeon 6975P-C, Intel Xeon Platinum 8259CL).", "PBEsol stresses of the perfect crystal, for its lattice, in the DFT code (2 atoms): 5 s on 16 vCPUs (AMD EPYC).", "PBEsol single point, with a search for lower electronic states, in the DFT code, 5 runs (131 atoms): 291 to 1,118 s each on 16 vCPUs (AMD EPYC, Intel Xeon).", "RPBE stresses of the perfect crystal, for its lattice, in the DFT code (2 atoms): 7 s on 16 vCPUs (AMD EPYC).", "RPBE single point, with a search for lower electronic states, in the DFT code, 5 runs (131 atoms): 418 to 1,202 s each on 16 vCPUs (AMD EPYC, Intel Xeon).", "r²SCAN single point, with a search for lower electronic states, in the DFT code, 11 runs (127 to 132 atoms): 32 to 48 s each on one H200.", "PBEsol single point, with a search for lower electronic states, in the DFT code, 4 runs (127 to 132 atoms): 18 to 28 s each on one H200.", "RPBE single point, with a search for lower electronic states, in the DFT code, 3 runs (127 to 132 atoms): 18 to 29 s each on one H200.", "RPBE single point, with a search for lower electronic states, in the DFT code (128 atoms): 18 s on one H100."]}